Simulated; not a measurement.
{"property": "nucleation of a metal on a surface: a small cluster, flat against heaped", "metal": "In", "atoms": 6, "substrate": "Mo(110)", "series": ["In clusters on Mo(110), by the number of atoms", "Clusters of 6 atoms on Mo(110), by the metal", "Clusters of 6 In atoms, by the substrate"], "slab": "The slab was cut from the bulk crystal, and its lowest 48 atoms are held. Its cell has 96 atoms.", "method": "Plane-wave PAW DFT, with a dipole correction, a 3×3 k-mesh and 0.15 eV of Gaussian smearing, from which the energies are extrapolated to none. r²SCAN+rVV10 (cutoff 450 eV) chose the structures. RPBE (420 eV) and PBEsol (420 eV) relaxed those again wherever they give a value, with no wider search. Each of these has its own lattice constant. In the DFT code each final energy had a search for lower electronic states with collinear spins, which doesn't try every magnetic order. There is no spin–orbit, zero-point or thermal term, and no vibrations were calculated. The free atom is in each method's lowest state, which needn't be the real atom's.", "search": "The learned potentials PET-MAD-S v1.6.0 and PET-OMat-S v1.0.0 (with D3) relaxed 200 random, grown and altered starts, and any that split or came within 4.3 Å of its periodic image was dropped. r²SCAN+rVV10 at 450 eV on a 2×2 k-mesh shifted off Γ began to relax 21 of their low structures, and went on with 8, of which 4 had the full settings. A potential also chose some of the relaxations' steps, but every structure here ends on DFT's own forces (at most 0.06 eV/Å, or 0.08 in the other relaxed methods).", "definitions": "A cluster is heaped if an atom sits on top of others, or stands over 1.2 Å above one and clearly further from the slab, so an upright one counts. Any other is called flat, and can be tilted, puckered or even three-dimensional. Either may be a saddle. One under which a bond of the slab has parted counts apart, as reacted. Reactions, alloying and defects weren't searched for. But for their difference, the energies are of the lower of flat and heaped, and a positive binding is a gain.", "known_errors": "This method missed our own marks against measurements. In r²SCAN+rVV10, dimers' binding on metals had a median error of 47% (0.09 eV; always guessing the measured median gives 34%), too strong in 6 of 14, with the right sign in 10 of 11 changes over 0.1 eV. Lone atoms' binding, nearly all on metals, had a median error of 26% (0.53 eV; always guessing the measured median gives 15%), too strong in 21 of 26, with the right sign in 48 of 62 changes over 0.1 eV. Whether the flat cluster of six is the lower gave the observed wetting in 50 of 59 pairs, and wrongly said 'wets' in 9 and 'does not wet' in 0, while guessing that metals alone are wetted gets 50. No nitride, silica or passivated face was among these. A search of twice the effort from another seed, on 25 random pairs of this sort, ended over 0.1 eV lower for 8 of 129 structures and as much higher for 1 (by at most 1.2 eV, or 11% of that one's binding against free atoms). It found 6 forms that the first hadn't, and missed 3. With a denser mesh (and a metal one layer thicker) or a wider sheet, the binding per atom of 12 clusters of four against free atoms moved by at most 0.09 eV (2%). Heaped less flat moved by at most 0.11 eV (10% of its mean size), but for one case whose new search missed the lowest heap, by 2.0 eV.", "doubts": ["Some of these results are doubtful; see the notes after them."], "energies_eV": {"heaped less flat, for the whole cluster (positive if flat is lower)": {"r²SCAN+rVV10": 1.08, "RPBE": 0.79, "PBEsol": 1.05}, "binding per atom, against lone adatoms": {"r²SCAN+rVV10": 0.24, "RPBE": 0.14, "PBEsol": 0.23}, "binding of the last atom, against a lone adatom": {"r²SCAN+rVV10": 0.31, "RPBE": 0.18, "PBEsol": 0.29}, "binding per atom, against free atoms": {"r²SCAN+rVV10": 3.58, "RPBE": 2.71, "PBEsol": 3.58}, "binding against two clusters, of 4 and 2 atoms": {"r²SCAN+rVV10": 0.33, "RPBE": 0.17, "PBEsol": 0.3}, "binding against two clusters, of 3 and 3 atoms": {"r²SCAN+rVV10": 0.45, "RPBE": 0.25, "PBEsol": 0.41}}, "agreement_on_the_sign": {"heaped less flat, for the whole cluster (positive if flat is lower)": "all 3 methods agree", "binding per atom, against lone adatoms": "all 3 methods agree"}, "structures_in_r²SCAN+rVV10": {"surface_cell_ang": [[10.89, -7.7], [7.26, 10.27]], "flat": {"shape": "planar", "raised_atoms": 0, "distances_between_neighbours_ang": [2.95, 3.03, 3.03, 3.07, 3.11, 3.12, 3.14, 3.16, 3.44], "each_atom's_nearest_in_the_slab_ang": ["Mo 2.87, Mo 2.98, Mo 3.14", "Mo 2.78, Mo 2.92, Mo 3.13, Mo 3.18", "Mo 2.86, Mo 2.88, Mo 3.09", "Mo 2.88, Mo 2.92, Mo 3.07", "Mo 2.87, Mo 2.91, Mo 2.98", "Mo 2.77, Mo 2.90, Mo 3.18"], "heights_over_the_clean_slab's_highest_atom_but_H_ang": [2.44, 2.32, 2.4, 2.43, 2.4, 2.32], "largest_move_of_a_slab_atom_but_H_ang": 0.1, "bader_charge_e": -0.15, "atoms'_Hirshfeld_moments_muB": [0.0, 0.0, 0.0, 0.0, 0.0, 0.0], "moment_of_the_cell_muB": 0.0, "work_function_eV": 4.51, "binding_within_the_cluster_lifted_off_and_frozen_eV": 8.54, "binding_of_that_frozen_cluster_to_the_slab_eV": 12.96, "distance_to_its_periodic_image_ang": 6.0, "atoms_from_its_middle_ang": ["In -0.69 0.02 0.06", "In 1.43 2.72 -0.06", "In 2.46 -0.13 0.02", "In 0.72 -2.75 0.04", "In -1.63 2.81 0.01", "In -2.30 -2.66 -0.06"], "nearest_slab_atoms_ang": ["Mo -3.17 -3.88 -2.39", "Mo 2.34 3.89 -2.41", "Mo 3.22 1.34 -2.31", "Mo -0.38 3.90 -2.32", "Mo -1.33 -1.29 -2.42", "Mo -0.44 -3.89 -2.33", "Mo 1.38 -1.28 -2.40", "Mo -2.28 1.25 -2.35", "Mo 0.45 1.26 -2.40", "Mo -3.16 3.86 -2.32", "Mo 2.30 -3.87 -2.34", "Mo 4.12 -1.28 -2.33", "Mo -4.08 -1.28 -2.34"]}, "heaped": {"shape": "three-dimensional", "raised_atoms": 1, "distances_between_neighbours_ang": [2.9, 2.91, 2.96, 3.06, 3.08, 3.15, 3.19, 3.21, 3.23], "each_atom's_nearest_in_the_slab_ang": ["Mo 2.69, Mo 3.04", "Mo 2.84, Mo 2.93, Mo 3.16, Mo 3.25", "Mo 2.86, Mo 2.86, Mo 3.00", "Mo 4.29", "Mo 2.69, Mo 3.09", "Mo 2.78, Mo 2.88, Mo 3.02"], "heights_over_the_clean_slab's_highest_atom_but_H_ang": [2.36, 2.41, 2.37, 4.4, 2.38, 2.32], "largest_move_of_a_slab_atom_but_H_ang": 0.11, "bader_charge_e": -0.1, "atoms'_Hirshfeld_moments_muB": [0.0, 0.0, 0.0, 0.0, 0.0, 0.0], "moment_of_the_cell_muB": 0.0, "work_function_eV": 4.43, "binding_within_the_cluster_lifted_off_and_frozen_eV": 8.23, "binding_of_that_frozen_cluster_to_the_slab_eV": 12.19, "distance_to_its_periodic_image_ang": 6.4, "atoms_from_its_middle_ang": ["In 0.44 1.87 -0.35", "In 1.10 -1.21 -0.30", "In -2.76 1.63 -0.34", "In -0.88 0.30 1.69", "In -1.96 -1.50 -0.32", "In 4.06 -1.10 -0.38"], "nearest_slab_atoms_ang": ["Mo 1.15 2.85 -2.75", "Mo -2.60 -2.44 -2.76", "Mo 4.75 0.25 -2.71", "Mo 0.14 -2.42 -2.67", "Mo -3.48 0.15 -2.67", "Mo -1.59 2.82 -2.66", "Mo 2.84 -2.41 -2.64", "Mo 2.05 0.27 -2.64", "Mo -4.35 2.76 -2.62", "Mo 5.62 -2.37 -2.64", "Mo -0.73 0.20 -2.59"]}}, "lone_adatom": {"binding_against_the_free_atom_eV": {"r²SCAN+rVV10": 3.34, "RPBE": 2.57, "PBEsol": 3.35}, "in_r²SCAN+rVV10": {"each_atom's_nearest_in_the_slab_ang": ["Mo 2.77, Mo 2.77, Mo 3.11, Mo 3.11"], "heights_over_the_clean_slab's_highest_atom_but_H_ang": [2.23], "largest_move_of_a_slab_atom_but_H_ang": 0.06, "bader_charge_e": 0.03, "atoms'_Hirshfeld_moments_muB": [0.0], "moment_of_the_cell_muB": 0.0, "work_function_eV": 4.63}}, "free_atom's_unpaired_electrons": {"r²SCAN+rVV10": 1.0, "RPBE": 1.0, "PBEsol": 1.0}, "clean_slab_in_r²SCAN+rVV10": {"work_function_eV": 4.75}, "other_runs": "Those of the lone adatom, the clean slab and the other references are in this pair's record of two atoms, and each smaller cluster's in its own.", "notes_on_the_results": {"doubts": ["With 4, 5 and 6 In a learned potential gave a lower structure that came too near its periodic image, such as an endless chain, so a larger cell may hold a lower and longer shape."]}, "run_times": ["search for a cluster's structures on the learned potential PET-MAD-S v1.6.0 (102 atoms): 346 s on 8 vCPUs (AMD EPYC).", "search for a cluster's structures on the learned potential PET-OMat-S v1.0.0 (102 atoms): 299 s on 8 vCPUs (AMD EPYC).", "r²SCAN+rVV10 points of a first look at a cluster (first steps chosen on PET-MAD-S v1.6.0, corrected to them), in the DFT code, 12 runs (102 atoms): 169 to 450 s each on 8 vCPUs (AMD EPYC, AMD EPYC 9755, Intel Xeon).", "r²SCAN+rVV10 points of a first look at a cluster (first steps chosen on PET-OMat-S v1.0.0, corrected to them), in the DFT code, 9 runs (102 atoms): 140 to 368 s each on 8 vCPUs (AMD EPYC, AMD EPYC 9755).", "r²SCAN+rVV10 points that relax a cluster (first steps chosen on PET-MAD-S v1.6.0, corrected to them), in the DFT code, 5 runs (102 atoms): 203 to 613 s each on 8 vCPUs (AMD EPYC 9755).", "r²SCAN+rVV10 points that relax a cluster, with the search for lower states (first steps chosen on PET-OMat-S v1.0.0, corrected to them), in the DFT code, 2 runs (102 atoms): 572 to 1,137 s each on 32 vCPUs (AMD EPYC 9755, Intel Xeon).", "r²SCAN+rVV10 points that relax a cluster, with the search for lower states (first steps chosen on PET-MAD-S v1.6.0, corrected to them), in the DFT code, 2 runs (102 atoms): 1,025 to 1,693 s each on 32 vCPUs (AMD EPYC 9755, Intel Xeon).", "RPBE points that relax a cluster, with the search for lower states (first steps chosen on PET-OMat-S v1.0.0, corrected to them), in the DFT code (102 atoms): 467 s on 32 vCPUs (AMD EPYC 9755).", "PBEsol points that relax a cluster, with the search for lower states (first steps chosen on PET-OMat-S v1.0.0, corrected to them), in the DFT code (102 atoms): 380 s on 32 vCPUs (AMD EPYC 9755).", "r²SCAN+rVV10 single points of a cluster lifted off its slab, with the search for lower states, in the DFT code, 2 runs (6 atoms): 270 to 641 s each on 8 vCPUs (AMD EPYC 9755).", "RPBE points that relax a cluster, with the search for lower states (first steps chosen on PET-MAD-S v1.6.0, corrected to them), in the DFT code (102 atoms): 381 s on 32 vCPUs (Intel Xeon).", "PBEsol points that relax a cluster, with the search for lower states (first steps chosen on PET-MAD-S v1.6.0, corrected to them), in the DFT code (102 atoms): 346 s on 32 vCPUs (Intel Xeon)."]}